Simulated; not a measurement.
{"series": "Adsorption of the compounds MH4 on Si₀.₅Ge₀.₅(100)-(2×1), with one H on each dimer atom", "what_changes": "the central atom M", "about": "These values are gathered from the members' own records, and the series may have further members that aren't given here. A pair of members is compared in the methods that have both. The methods disagree on it if two put it in opposite orders, each by more than any stated margin, and it's otherwise too close to tell if one is within that margin. Signs are counted likewise. A percentage is null where the mean size is within the margin. Agreement between methods doesn't show that they're right.", "quantities": [{"quantity": "adsorption energy, in eV", "methods_and_checks": ["Plane-wave PAW DFT, with one adsorbate in a periodic slab's cell. A learned potential proposed the poses, r²SCAN+rVV10 relaxed the best, and the other functionals took its lowest structure, which they relaxed again on metals and left as it was elsewhere, so another form may be lower in them. Each value is for the lowest structure found in which the adsorbate stays whole, counted from the clean slab and the free adsorbate, and is negative for binding. A member that reacted in every start, or in effect in its lowest structure, is missing. Reactions weren't searched for and no barrier was calculated, so a member with no remark on a lower product may be only metastable too. Members can also differ in their cell, as each one's coverage shows, and unlike surfaces in their slab's thickness and in how fully they're ended."], "members": [{"member": "CH4", "note": "0.8 per nm²; no bond to the surface; its class is unchecked against measurements", "r²SCAN+rVV10": -0.13, "rev-vdW-DF2": -0.13, "RPBE-D3": -0.14, "HSE06-D3": -0.18, "ωB97M-V": -0.17}, {"member": "SiH4", "note": "0.8 per nm²; no bond to the surface; its class is unchecked against measurements", "r²SCAN+rVV10": -0.2, "rev-vdW-DF2": -0.2, "RPBE-D3": -0.2, "HSE06-D3": -0.31, "ωB97M-V": -0.28}, {"member": "GeH4", "note": "0.8 per nm²; no bond to the surface; its class is unchecked against measurements", "r²SCAN+rVV10": -0.21, "rev-vdW-DF2": -0.2, "RPBE-D3": -0.2, "HSE06-D3": -0.32, "ωB97M-V": -0.28}], "agreement": {"margin": 0.05, "all methods": {"on_each_member's_sign": {"agree": 3, "disagree": 0}, "on_each_pair's_order": {"agree": 2, "disagree": 0, "too_close_to_tell": 1}}, "rev-vdW-DF2 against r²SCAN+rVV10": {"on_each_member's_sign": {"agree": 3, "disagree": 0}, "on_each_pair's_order": {"agree": 2, "disagree": 0, "too_close_to_tell": 1}, "mean_difference": 0.00333, "mean_absolute_difference_as_percent_of_the_mean_size": 1.9, "mean_absolute_difference_in_changes_between_members_as_percent_of_their_mean_size": 12.5}, "RPBE-D3 against r²SCAN+rVV10": {"on_each_member's_sign": {"agree": 3, "disagree": 0}, "on_each_pair's_order": {"agree": 2, "disagree": 0, "too_close_to_tell": 1}, "mean_difference": 0.0, "mean_absolute_difference_as_percent_of_the_mean_size": 3.7, "mean_absolute_difference_in_changes_between_members_as_percent_of_their_mean_size": 25.0}, "HSE06-D3 against r²SCAN+rVV10": {"on_each_member's_sign": {"agree": 3, "disagree": 0}, "on_each_pair's_order": {"agree": 2, "disagree": 0, "too_close_to_tell": 1}, "mean_difference": -0.09, "mean_absolute_difference_as_percent_of_the_mean_size": 50.0, "mean_absolute_difference_in_changes_between_members_as_percent_of_their_mean_size": 75.0}, "ωB97M-V against r²SCAN+rVV10": {"on_each_member's_sign": {"agree": 3, "disagree": 0}, "on_each_pair's_order": {"agree": 2, "disagree": 0, "too_close_to_tell": 1}, "mean_difference": -0.0633, "mean_absolute_difference_as_percent_of_the_mean_size": 35.2, "mean_absolute_difference_in_changes_between_members_as_percent_of_their_mean_size": 50.0}}}]}